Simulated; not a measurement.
{"series": "Thermal ALD from Ir(MeCp)(chd) and H2O", "what_changes": "the film or its face", "about": "These values are gathered from the members' own records, and the series may have further members that aren't given here. A pair of members is compared in the methods that have both. The methods disagree on it if two put it in opposite orders, each by more than any stated margin, and it's otherwise too close to tell if one is within that margin. Signs are counted likewise. A percentage is null where the mean size is within the margin. Agreement between methods doesn't show that they're right.", "quantities": [{"quantity": "the lowest temperature at which the film grows, limited or not, in K", "methods_and_checks": ["Our own mean-field simulations of thermal ALD on one face of the film, every 25 °C from 50 to 650 °C, with rate constants from plane-wave DFT: rev-vdW-DF2's structures and vibrations, and each functional's single points. Doses are 10 Pa of the precursor for 2 s and 100 Pa of each co-reactant for 10 s. optB88-vdW is close kin to rev-vdW-DF2, and RPBE has no dispersion, which can give a molecule a false barrier to landing. The model has only the film's own surface and buries free carbon only where a quantity says so, so it can miss the decomposition that ends a real window. It assumes that by-products never return, so that an uphill cycle can run, that a dose of Si or B limits itself, and that just one layer of a compound film can react in a cycle, and mixes freely. It also assumes that H and a co-reactant's own species don't crowd the precursor's, though in DFT's layers they do. Many windows rest on that, so a note gives rev-vdW-DF2's value with shared crowding where it differs. Each cycle has its own list of steps, whose choice can change a carbon-bearing precursor's growth hundreds of times, and decide whether there is any. A full layer can jam, since a step's products need their whole size in it, which can give a false lack of growth. Growth can be very sensitive to those sizes: making one residue 7% smaller cut one cycle's a hundredfold, and giving fragments that differ only in H their own sizes, in place of one, moved some onsets by over 200 K, in several functionals alike. Growth counts as the film's where it's near its composition, the precursor doesn't go on depositing with its residues, and no one foreign solid stays favoured, with over one atom a nm² of its foreign elements on the face, through all the doses (in unlimited growth, the precursor's) of the last cycle, or of most of the last ones where they swing. One usually is after some dose, so a real film may be impure. Growth doesn't count as self-limited where a longer dose of the precursor, or of a co-reactant with Al or Zn, was found to raise the deposit steeply, to several layers. All four functionals put every checked deposition from a halide, a carbonyl or RuO4 too far uphill, by about half of its enthalpy's mean size, so a lack of growth, or etching, may be false even where they agree. This model missed our pass mark against published processes (70% of each outcome right, and temperatures within 50 K, better than guessing their median and 75% in order). So did an earlier version, whose cases guided its changes. It ran at its own doses, on flat faces, and is fitted to no case, but wasn't built blind to any. Growth counted, self-limited or not, at any temperature that the paper tried, unless one foreign solid stayed favoured. The figures are rev-vdW-DF2's. Its new cases are too few for a pass. Of 6 processes that grew the metal, it grew it in 3, but all of those are just old cases with one more dose. In 6 that grew an oxide or a nitride, it grew no metal, but nothing else either. For 7 precursors, its temperatures of decomposition were a mean 219 K from the published ones (42% of the absolute temperature; +162 K with its sign), or 120 K (23%; +40 K) if their carbon can become graphite, against 85 K for guessing their median. Many of the published ones are only upper bounds, and one is disputed. On the old cases, which are no test of the changes, it grew the metal in 19 of the 24 that did (RPBE in 4, and rev-vdW-DF2 in 2 if every adsorbate crowds every other), and wrongly in 3 of the 11 that didn't. It was off by 78 K (16%; +58 K) in 18 lowest reported temperatures of growth, against 47 K for guessing, and by 267 K (50%; +255 K) in 8 of decomposition, or 126 K (24%; +37 K) with graphite, against 86 K. Temperatures outside 50 to 650 °C count as those ends, and without graphite 9 of the 15 precursors didn't decompose below 650 °C. Most of the processes that grew the metal burn the ligands of Ru, Rh or Ir, and none confirms the model's growth from a chloride, or of a silicide or an aluminide. The model also missed our pass mark on published processes for Co, Cu, Ni, Pt, W and four nitrides, with no silicide or aluminide among them. They were listed beforehand, but the model was then changed after runs on closely related cycles, and a few weren't calculated. In rev-vdW-DF2 it grew the metal in 13 of 15 that did (7 if every adsorbate crowds every other, and 4 in RPBE), though two of those were only a Cu precursor's own decomposition. The count stayed at 13 until more of nitrogen's steps were added, which made it 14, but that came after these results had been seen, so the gain is no test. It grew the metal in just 2 of 12 more that had been set aside as poorer tests. It grew a conducting nitride in 2 of 10 that did, and only from 450 °C. Of 28 that gave an oxide, another nitride or nothing, it wrongly grew the conductor in 11 (4 with that crowding), and nothing in 14. With O₂ or O₃ as the only co-reactant, all 12 processes of Co, Cu, Ni and W really gave oxides, but it gave the metal in 7. It was off by a mean 122 K (23% of the absolute temperature; +89 K with its sign) in 11 lowest reported temperatures of growth, most of all on the nitrides, against 79 K for guessing their median. In 11 temperatures of decomposition, many only bounds and none on Cu or Ni, it was off by 264 K (51%; +264 K), or 135 K (26%; +84 K) with graphite, against 66 K. Those figures count as 650 °C the 2 that didn't grow below that, and the 7 that didn't decompose (1 with graphite)."], "members": [{"member": "Ir(100)", "note": "At 325 °C rev-vdW-DF2 favours solid C after Ir(MeCp)(chd), by 0.74 eV an atom. The model keeps such atoms on top, for another dose to remove, so a real film may be less pure, or that solid. As the precursor lands, a ligand already lets go of much of its hold on the metal, so its binding includes that, and its first barriers aren't those of the whole molecule. Whether a search finds such a form is partly chance, and can make similar precursors' binding differ by over 2 eV. The precursor's carbon has no sink in the model's main runs, so any that stays shuts the face, and limits the growth by assumption. A lack of deposition by the precursor alone, or a window's upper end, is therefore no sign that it's stable. In the other limit, if its carbon can also become graphite with no barrier, which may be too easy, the precursor alone first goes on depositing at 325 °C in rev-vdW-DF2. Only bare C atoms and chains become graphite, so any other fragments can jam the face, and delay that by over 100 K.", "rev-vdW-DF2": 523.0, "optB88-vdW": 523.0, "RPBE": 498.0}, {"member": "Ir(111)", "note": "None up to 923 K in RPBE. With shared crowding, 723 K. How much of it would form wasn't calculated. At 400 °C rev-vdW-DF2 favours solid C after Ir(MeCp)(chd), by 0.67 eV an atom. The model keeps such atoms on top, for another dose to remove, so a real film may be less pure, or that solid. The precursor's carbon has no sink in the model's main runs, so any that stays shuts the face, and limits the growth by assumption. A lack of deposition by the precursor alone, or a window's upper end, is therefore no sign that it's stable. In the other limit, if its carbon can also become graphite with no barrier, which may be too easy, the precursor alone first goes on depositing at 425 °C in rev-vdW-DF2. Only bare C atoms and chains become graphite, so any other fragments can jam the face, and delay that by over 100 K.", "rev-vdW-DF2": 648.0, "optB88-vdW": 673.0}, {"member": "Ir(211)", "note": "With shared crowding, none. The cycles already deposit from 448 K in rev-vdW-DF2 (solid C), 498 K in r²SCAN+rVV10 (solid C), 348 K in optB88-vdW (solid C) and 498 K in RPBE (solid C), and only the favouring of that solid keeps this from counting. How much of it would form wasn't calculated. At 350 °C rev-vdW-DF2 favours solid C after Ir(MeCp)(chd), by 0.75 eV an atom. The model keeps such atoms on top, for another dose to remove, so a real film may be less pure, or that solid. In the model all sites are alike, and each fragment and top has the best place that was found, so on this face every site can act as the step's edge, and the terraces have no paths of their own. As the precursor lands, a ligand already lets go of much of its hold on the metal, so its binding includes that, and its first barriers aren't those of the whole molecule. Whether a search finds such a form is partly chance, and can make similar precursors' binding differ by over 2 eV. The precursor's carbon has no sink in the model's main runs, so any that stays shuts the face, and limits the growth by assumption. A lack of deposition by the precursor alone, or a window's upper end, is therefore no sign that it's stable. In the other limit, if its carbon can also become graphite with no barrier, which may be too easy, the precursor alone first goes on depositing at 75 °C in rev-vdW-DF2. Only bare C atoms and chains become graphite, so any other fragments can jam the face, and delay that by over 100 K. Growth counts as self-limited at 200 to 300 and 475 to 650 °C in rev-vdW-DF2; 500 to 650 °C in r²SCAN+rVV10; 575 to 650 °C in optB88-vdW, though it's unlimited at a lower temperature. Only thresholds tell the two apart, so it may still rise in step with the dose.", "RPBE": 573.0}]}, {"quantity": "the lowest temperature at which the precursor by itself goes on depositing its metal, or a carbide, nitride, oxide or phosphide of it, in K", "methods_and_checks": ["Our own mean-field simulations of thermal ALD on one face of the film, every 25 °C from 50 to 650 °C, with rate constants from plane-wave DFT: rev-vdW-DF2's structures and vibrations, and each functional's single points. Doses are 10 Pa of the precursor for 2 s and 100 Pa of each co-reactant for 10 s. optB88-vdW is close kin to rev-vdW-DF2, and RPBE has no dispersion, which can give a molecule a false barrier to landing. The model has only the film's own surface and buries free carbon only where a quantity says so, so it can miss the decomposition that ends a real window. It assumes that by-products never return, so that an uphill cycle can run, that a dose of Si or B limits itself, and that just one layer of a compound film can react in a cycle, and mixes freely. It also assumes that H and a co-reactant's own species don't crowd the precursor's, though in DFT's layers they do. Many windows rest on that, so a note gives rev-vdW-DF2's value with shared crowding where it differs. Each cycle has its own list of steps, whose choice can change a carbon-bearing precursor's growth hundreds of times, and decide whether there is any. A full layer can jam, since a step's products need their whole size in it, which can give a false lack of growth. Growth can be very sensitive to those sizes: making one residue 7% smaller cut one cycle's a hundredfold, and giving fragments that differ only in H their own sizes, in place of one, moved some onsets by over 200 K, in several functionals alike. Growth counts as the film's where it's near its composition, the precursor doesn't go on depositing with its residues, and no one foreign solid stays favoured, with over one atom a nm² of its foreign elements on the face, through all the doses (in unlimited growth, the precursor's) of the last cycle, or of most of the last ones where they swing. One usually is after some dose, so a real film may be impure. Growth doesn't count as self-limited where a longer dose of the precursor, or of a co-reactant with Al or Zn, was found to raise the deposit steeply, to several layers. All four functionals put every checked deposition from a halide, a carbonyl or RuO4 too far uphill, by about half of its enthalpy's mean size, so a lack of growth, or etching, may be false even where they agree. This model missed our pass mark against published processes (70% of each outcome right, and temperatures within 50 K, better than guessing their median and 75% in order). So did an earlier version, whose cases guided its changes. It ran at its own doses, on flat faces, and is fitted to no case, but wasn't built blind to any. Growth counted, self-limited or not, at any temperature that the paper tried, unless one foreign solid stayed favoured. The figures are rev-vdW-DF2's. Its new cases are too few for a pass. Of 6 processes that grew the metal, it grew it in 3, but all of those are just old cases with one more dose. In 6 that grew an oxide or a nitride, it grew no metal, but nothing else either. For 7 precursors, its temperatures of decomposition were a mean 219 K from the published ones (42% of the absolute temperature; +162 K with its sign), or 120 K (23%; +40 K) if their carbon can become graphite, against 85 K for guessing their median. Many of the published ones are only upper bounds, and one is disputed. On the old cases, which are no test of the changes, it grew the metal in 19 of the 24 that did (RPBE in 4, and rev-vdW-DF2 in 2 if every adsorbate crowds every other), and wrongly in 3 of the 11 that didn't. It was off by 78 K (16%; +58 K) in 18 lowest reported temperatures of growth, against 47 K for guessing, and by 267 K (50%; +255 K) in 8 of decomposition, or 126 K (24%; +37 K) with graphite, against 86 K. Temperatures outside 50 to 650 °C count as those ends, and without graphite 9 of the 15 precursors didn't decompose below 650 °C. Most of the processes that grew the metal burn the ligands of Ru, Rh or Ir, and none confirms the model's growth from a chloride, or of a silicide or an aluminide. The model also missed our pass mark on published processes for Co, Cu, Ni, Pt, W and four nitrides, with no silicide or aluminide among them. They were listed beforehand, but the model was then changed after runs on closely related cycles, and a few weren't calculated. In rev-vdW-DF2 it grew the metal in 13 of 15 that did (7 if every adsorbate crowds every other, and 4 in RPBE), though two of those were only a Cu precursor's own decomposition. The count stayed at 13 until more of nitrogen's steps were added, which made it 14, but that came after these results had been seen, so the gain is no test. It grew the metal in just 2 of 12 more that had been set aside as poorer tests. It grew a conducting nitride in 2 of 10 that did, and only from 450 °C. Of 28 that gave an oxide, another nitride or nothing, it wrongly grew the conductor in 11 (4 with that crowding), and nothing in 14. With O₂ or O₃ as the only co-reactant, all 12 processes of Co, Cu, Ni and W really gave oxides, but it gave the metal in 7. It was off by a mean 122 K (23% of the absolute temperature; +89 K with its sign) in 11 lowest reported temperatures of growth, most of all on the nitrides, against 79 K for guessing their median. In 11 temperatures of decomposition, many only bounds and none on Cu or Ni, it was off by 264 K (51%; +264 K), or 135 K (26%; +84 K) with graphite, against 66 K. Those figures count as 650 °C the 2 that didn't grow below that, and the 7 that didn't decompose (1 with graphite)."], "members": [{"member": "Ir(100)", "note": "No temperature can be given in rev-vdW-DF2, r²SCAN+rVV10 and RPBE. With shared crowding, 898 K. As the precursor lands, a ligand already lets go of much of its hold on the metal, so its binding includes that, and its first barriers aren't those of the whole molecule. Whether a search finds such a form is partly chance, and can make similar precursors' binding differ by over 2 eV. The precursor's carbon has no sink in the model's main runs, so any that stays shuts the face, and limits the growth by assumption. A lack of deposition by the precursor alone, or a window's upper end, is therefore no sign that it's stable. In the other limit, if its carbon can also become graphite with no barrier, which may be too easy, the precursor alone first goes on depositing at 325 °C in rev-vdW-DF2. Only bare C atoms and chains become graphite, so any other fragments can jam the face, and delay that by over 100 K.", "optB88-vdW": 798.0}, {"member": "Ir(111)", "note": "No temperature can be given in rev-vdW-DF2, r²SCAN+rVV10, optB88-vdW and RPBE. The precursor's carbon has no sink in the model's main runs, so any that stays shuts the face, and limits the growth by assumption. A lack of deposition by the precursor alone, or a window's upper end, is therefore no sign that it's stable. In the other limit, if its carbon can also become graphite with no barrier, which may be too easy, the precursor alone first goes on depositing at 425 °C in rev-vdW-DF2. Only bare C atoms and chains become graphite, so any other fragments can jam the face, and delay that by over 100 K."}, {"member": "Ir(211)", "note": "No temperature can be given in RPBE. In the model all sites are alike, and each fragment and top has the best place that was found, so on this face every site can act as the step's edge, and the terraces have no paths of their own. As the precursor lands, a ligand already lets go of much of its hold on the metal, so its binding includes that, and its first barriers aren't those of the whole molecule. Whether a search finds such a form is partly chance, and can make similar precursors' binding differ by over 2 eV. The precursor's carbon has no sink in the model's main runs, so any that stays shuts the face, and limits the growth by assumption. A lack of deposition by the precursor alone, or a window's upper end, is therefore no sign that it's stable. In the other limit, if its carbon can also become graphite with no barrier, which may be too easy, the precursor alone first goes on depositing at 75 °C in rev-vdW-DF2. Only bare C atoms and chains become graphite, so any other fragments can jam the face, and delay that by over 100 K.", "rev-vdW-DF2": 348.0, "r²SCAN+rVV10": 373.0, "optB88-vdW": 348.0}]}, {"quantity": "the lowest temperature at which one dose of the precursor by itself leaves a C atom a nm² in broken ligands, in K", "methods_and_checks": ["Our own mean-field simulations of thermal ALD on one face of the film, every 25 °C from 50 to 650 °C, with rate constants from plane-wave DFT: rev-vdW-DF2's structures and vibrations, and each functional's single points. Doses are 10 Pa of the precursor for 2 s and 100 Pa of each co-reactant for 10 s. optB88-vdW is close kin to rev-vdW-DF2, and RPBE has no dispersion, which can give a molecule a false barrier to landing. The model has only the film's own surface and buries free carbon only where a quantity says so, so it can miss the decomposition that ends a real window. It assumes that by-products never return, so that an uphill cycle can run, that a dose of Si or B limits itself, and that just one layer of a compound film can react in a cycle, and mixes freely. It also assumes that H and a co-reactant's own species don't crowd the precursor's, though in DFT's layers they do. Many windows rest on that, so a note gives rev-vdW-DF2's value with shared crowding where it differs. Each cycle has its own list of steps, whose choice can change a carbon-bearing precursor's growth hundreds of times, and decide whether there is any. A full layer can jam, since a step's products need their whole size in it, which can give a false lack of growth. Growth can be very sensitive to those sizes: making one residue 7% smaller cut one cycle's a hundredfold, and giving fragments that differ only in H their own sizes, in place of one, moved some onsets by over 200 K, in several functionals alike. Growth counts as the film's where it's near its composition, the precursor doesn't go on depositing with its residues, and no one foreign solid stays favoured, with over one atom a nm² of its foreign elements on the face, through all the doses (in unlimited growth, the precursor's) of the last cycle, or of most of the last ones where they swing. One usually is after some dose, so a real film may be impure. Growth doesn't count as self-limited where a longer dose of the precursor, or of a co-reactant with Al or Zn, was found to raise the deposit steeply, to several layers. All four functionals put every checked deposition from a halide, a carbonyl or RuO4 too far uphill, by about half of its enthalpy's mean size, so a lack of growth, or etching, may be false even where they agree. This model missed our pass mark against published processes (70% of each outcome right, and temperatures within 50 K, better than guessing their median and 75% in order). So did an earlier version, whose cases guided its changes. It ran at its own doses, on flat faces, and is fitted to no case, but wasn't built blind to any. Growth counted, self-limited or not, at any temperature that the paper tried, unless one foreign solid stayed favoured. The figures are rev-vdW-DF2's. Its new cases are too few for a pass. Of 6 processes that grew the metal, it grew it in 3, but all of those are just old cases with one more dose. In 6 that grew an oxide or a nitride, it grew no metal, but nothing else either. For 7 precursors, its temperatures of decomposition were a mean 219 K from the published ones (42% of the absolute temperature; +162 K with its sign), or 120 K (23%; +40 K) if their carbon can become graphite, against 85 K for guessing their median. Many of the published ones are only upper bounds, and one is disputed. On the old cases, which are no test of the changes, it grew the metal in 19 of the 24 that did (RPBE in 4, and rev-vdW-DF2 in 2 if every adsorbate crowds every other), and wrongly in 3 of the 11 that didn't. It was off by 78 K (16%; +58 K) in 18 lowest reported temperatures of growth, against 47 K for guessing, and by 267 K (50%; +255 K) in 8 of decomposition, or 126 K (24%; +37 K) with graphite, against 86 K. Temperatures outside 50 to 650 °C count as those ends, and without graphite 9 of the 15 precursors didn't decompose below 650 °C. Most of the processes that grew the metal burn the ligands of Ru, Rh or Ir, and none confirms the model's growth from a chloride, or of a silicide or an aluminide. The model also missed our pass mark on published processes for Co, Cu, Ni, Pt, W and four nitrides, with no silicide or aluminide among them. They were listed beforehand, but the model was then changed after runs on closely related cycles, and a few weren't calculated. In rev-vdW-DF2 it grew the metal in 13 of 15 that did (7 if every adsorbate crowds every other, and 4 in RPBE), though two of those were only a Cu precursor's own decomposition. The count stayed at 13 until more of nitrogen's steps were added, which made it 14, but that came after these results had been seen, so the gain is no test. It grew the metal in just 2 of 12 more that had been set aside as poorer tests. It grew a conducting nitride in 2 of 10 that did, and only from 450 °C. Of 28 that gave an oxide, another nitride or nothing, it wrongly grew the conductor in 11 (4 with that crowding), and nothing in 14. With O₂ or O₃ as the only co-reactant, all 12 processes of Co, Cu, Ni and W really gave oxides, but it gave the metal in 7. It was off by a mean 122 K (23% of the absolute temperature; +89 K with its sign) in 11 lowest reported temperatures of growth, most of all on the nitrides, against 79 K for guessing their median. In 11 temperatures of decomposition, many only bounds and none on Cu or Ni, it was off by 264 K (51%; +264 K), or 135 K (26%; +84 K) with graphite, against 66 K. Those figures count as 650 °C the 2 that didn't grow below that, and the 7 that didn't decompose (1 with graphite)."], "members": [{"member": "Ir(100)", "note": "Perhaps lower in rev-vdW-DF2, r²SCAN+rVV10, optB88-vdW and RPBE. As the precursor lands, a ligand already lets go of much of its hold on the metal, so its binding includes that, and its first barriers aren't those of the whole molecule. Whether a search finds such a form is partly chance, and can make similar precursors' binding differ by over 2 eV. The precursor's carbon has no sink in the model's main runs, so any that stays shuts the face, and limits the growth by assumption. A lack of deposition by the precursor alone, or a window's upper end, is therefore no sign that it's stable. In the other limit, if its carbon can also become graphite with no barrier, which may be too easy, the precursor alone first goes on depositing at 325 °C in rev-vdW-DF2. Only bare C atoms and chains become graphite, so any other fragments can jam the face, and delay that by over 100 K.", "rev-vdW-DF2": 323.0, "r²SCAN+rVV10": 323.0, "optB88-vdW": 323.0, "RPBE": 323.0}, {"member": "Ir(111)", "note": "None up to 923 K in RPBE. Perhaps lower in rev-vdW-DF2, r²SCAN+rVV10 and optB88-vdW. The precursor's carbon has no sink in the model's main runs, so any that stays shuts the face, and limits the growth by assumption. A lack of deposition by the precursor alone, or a window's upper end, is therefore no sign that it's stable. In the other limit, if its carbon can also become graphite with no barrier, which may be too easy, the precursor alone first goes on depositing at 425 °C in rev-vdW-DF2. Only bare C atoms and chains become graphite, so any other fragments can jam the face, and delay that by over 100 K.", "rev-vdW-DF2": 323.0, "r²SCAN+rVV10": 323.0, "optB88-vdW": 323.0}, {"member": "Ir(211)", "note": "Perhaps lower in rev-vdW-DF2, r²SCAN+rVV10, optB88-vdW and RPBE. In the model all sites are alike, and each fragment and top has the best place that was found, so on this face every site can act as the step's edge, and the terraces have no paths of their own. As the precursor lands, a ligand already lets go of much of its hold on the metal, so its binding includes that, and its first barriers aren't those of the whole molecule. Whether a search finds such a form is partly chance, and can make similar precursors' binding differ by over 2 eV. The precursor's carbon has no sink in the model's main runs, so any that stays shuts the face, and limits the growth by assumption. A lack of deposition by the precursor alone, or a window's upper end, is therefore no sign that it's stable. In the other limit, if its carbon can also become graphite with no barrier, which may be too easy, the precursor alone first goes on depositing at 75 °C in rev-vdW-DF2. Only bare C atoms and chains become graphite, so any other fragments can jam the face, and delay that by over 100 K.", "rev-vdW-DF2": 323.0, "r²SCAN+rVV10": 323.0, "optB88-vdW": 323.0, "RPBE": 323.0}], "agreement": {"all methods but RPBE": {"on_each_member's_sign": {"agree": 3, "disagree": 0}, "on_each_pair's_order": {"agree": 0, "disagree": 0, "too_close_to_tell": 3}}, "all methods": {"on_each_member's_sign": {"agree": 3, "disagree": 0}, "on_each_pair's_order": {"agree": 0, "disagree": 0, "too_close_to_tell": 3}}, "r²SCAN+rVV10 against rev-vdW-DF2": {"on_each_member's_sign": {"agree": 3, "disagree": 0}, "on_each_pair's_order": {"agree": 0, "disagree": 0, "too_close_to_tell": 3}, "mean_difference": 0.0, "mean_absolute_difference_as_percent_of_the_mean_size": 0.0, "mean_absolute_difference_in_changes_between_members_as_percent_of_their_mean_size": null}, "optB88-vdW against rev-vdW-DF2": {"on_each_member's_sign": {"agree": 3, "disagree": 0}, "on_each_pair's_order": {"agree": 0, "disagree": 0, "too_close_to_tell": 3}, "mean_difference": 0.0, "mean_absolute_difference_as_percent_of_the_mean_size": 0.0, "mean_absolute_difference_in_changes_between_members_as_percent_of_their_mean_size": null}, "RPBE against rev-vdW-DF2": {"on_each_member's_sign": {"agree": 2, "disagree": 0}, "on_each_pair's_order": {"agree": 0, "disagree": 0, "too_close_to_tell": 1}, "mean_difference": 0.0, "mean_absolute_difference_as_percent_of_the_mean_size": 0.0, "mean_absolute_difference_in_changes_between_members_as_percent_of_their_mean_size": null}}}, {"quantity": "the lowest temperature at which the precursor by itself goes on depositing if its carbon can also become graphite with no barrier, in K", "methods_and_checks": ["Our own mean-field simulations of thermal ALD on one face of the film, every 25 °C from 50 to 650 °C, with rate constants from plane-wave DFT: rev-vdW-DF2's structures and vibrations, and each functional's single points. Doses are 10 Pa of the precursor for 2 s and 100 Pa of each co-reactant for 10 s. optB88-vdW is close kin to rev-vdW-DF2, and RPBE has no dispersion, which can give a molecule a false barrier to landing. The model has only the film's own surface and buries free carbon only where a quantity says so, so it can miss the decomposition that ends a real window. It assumes that by-products never return, so that an uphill cycle can run, that a dose of Si or B limits itself, and that just one layer of a compound film can react in a cycle, and mixes freely. It also assumes that H and a co-reactant's own species don't crowd the precursor's, though in DFT's layers they do. Many windows rest on that, so a note gives rev-vdW-DF2's value with shared crowding where it differs. Each cycle has its own list of steps, whose choice can change a carbon-bearing precursor's growth hundreds of times, and decide whether there is any. A full layer can jam, since a step's products need their whole size in it, which can give a false lack of growth. Growth can be very sensitive to those sizes: making one residue 7% smaller cut one cycle's a hundredfold, and giving fragments that differ only in H their own sizes, in place of one, moved some onsets by over 200 K, in several functionals alike. Growth counts as the film's where it's near its composition, the precursor doesn't go on depositing with its residues, and no one foreign solid stays favoured, with over one atom a nm² of its foreign elements on the face, through all the doses (in unlimited growth, the precursor's) of the last cycle, or of most of the last ones where they swing. One usually is after some dose, so a real film may be impure. Growth doesn't count as self-limited where a longer dose of the precursor, or of a co-reactant with Al or Zn, was found to raise the deposit steeply, to several layers. All four functionals put every checked deposition from a halide, a carbonyl or RuO4 too far uphill, by about half of its enthalpy's mean size, so a lack of growth, or etching, may be false even where they agree. This model missed our pass mark against published processes (70% of each outcome right, and temperatures within 50 K, better than guessing their median and 75% in order). So did an earlier version, whose cases guided its changes. It ran at its own doses, on flat faces, and is fitted to no case, but wasn't built blind to any. Growth counted, self-limited or not, at any temperature that the paper tried, unless one foreign solid stayed favoured. The figures are rev-vdW-DF2's. Its new cases are too few for a pass. Of 6 processes that grew the metal, it grew it in 3, but all of those are just old cases with one more dose. In 6 that grew an oxide or a nitride, it grew no metal, but nothing else either. For 7 precursors, its temperatures of decomposition were a mean 219 K from the published ones (42% of the absolute temperature; +162 K with its sign), or 120 K (23%; +40 K) if their carbon can become graphite, against 85 K for guessing their median. Many of the published ones are only upper bounds, and one is disputed. On the old cases, which are no test of the changes, it grew the metal in 19 of the 24 that did (RPBE in 4, and rev-vdW-DF2 in 2 if every adsorbate crowds every other), and wrongly in 3 of the 11 that didn't. It was off by 78 K (16%; +58 K) in 18 lowest reported temperatures of growth, against 47 K for guessing, and by 267 K (50%; +255 K) in 8 of decomposition, or 126 K (24%; +37 K) with graphite, against 86 K. Temperatures outside 50 to 650 °C count as those ends, and without graphite 9 of the 15 precursors didn't decompose below 650 °C. Most of the processes that grew the metal burn the ligands of Ru, Rh or Ir, and none confirms the model's growth from a chloride, or of a silicide or an aluminide. The model also missed our pass mark on published processes for Co, Cu, Ni, Pt, W and four nitrides, with no silicide or aluminide among them. They were listed beforehand, but the model was then changed after runs on closely related cycles, and a few weren't calculated. In rev-vdW-DF2 it grew the metal in 13 of 15 that did (7 if every adsorbate crowds every other, and 4 in RPBE), though two of those were only a Cu precursor's own decomposition. The count stayed at 13 until more of nitrogen's steps were added, which made it 14, but that came after these results had been seen, so the gain is no test. It grew the metal in just 2 of 12 more that had been set aside as poorer tests. It grew a conducting nitride in 2 of 10 that did, and only from 450 °C. Of 28 that gave an oxide, another nitride or nothing, it wrongly grew the conductor in 11 (4 with that crowding), and nothing in 14. With O₂ or O₃ as the only co-reactant, all 12 processes of Co, Cu, Ni and W really gave oxides, but it gave the metal in 7. It was off by a mean 122 K (23% of the absolute temperature; +89 K with its sign) in 11 lowest reported temperatures of growth, most of all on the nitrides, against 79 K for guessing their median. In 11 temperatures of decomposition, many only bounds and none on Cu or Ni, it was off by 264 K (51%; +264 K), or 135 K (26%; +84 K) with graphite, against 66 K. Those figures count as 650 °C the 2 that didn't grow below that, and the 7 that didn't decompose (1 with graphite)."], "members": [{"member": "Ir(100)", "note": "With shared crowding, 573 K. As the precursor lands, a ligand already lets go of much of its hold on the metal, so its binding includes that, and its first barriers aren't those of the whole molecule. Whether a search finds such a form is partly chance, and can make similar precursors' binding differ by over 2 eV. The precursor's carbon has no sink in the model's main runs, so any that stays shuts the face, and limits the growth by assumption. A lack of deposition by the precursor alone, or a window's upper end, is therefore no sign that it's stable. In the other limit, if its carbon can also become graphite with no barrier, which may be too easy, the precursor alone first goes on depositing at 325 °C in rev-vdW-DF2. Only bare C atoms and chains become graphite, so any other fragments can jam the face, and delay that by over 100 K.", "optB88-vdW": 573.0}, {"member": "Ir(111)", "note": "No temperature can be given in RPBE. With shared crowding, 673 K. The precursor's carbon has no sink in the model's main runs, so any that stays shuts the face, and limits the growth by assumption. A lack of deposition by the precursor alone, or a window's upper end, is therefore no sign that it's stable. In the other limit, if its carbon can also become graphite with no barrier, which may be too easy, the precursor alone first goes on depositing at 425 °C in rev-vdW-DF2. Only bare C atoms and chains become graphite, so any other fragments can jam the face, and delay that by over 100 K.", "rev-vdW-DF2": 698.0, "r²SCAN+rVV10": 748.0, "optB88-vdW": 673.0}, {"member": "Ir(211)", "note": "In the model all sites are alike, and each fragment and top has the best place that was found, so on this face every site can act as the step's edge, and the terraces have no paths of their own. As the precursor lands, a ligand already lets go of much of its hold on the metal, so its binding includes that, and its first barriers aren't those of the whole molecule. Whether a search finds such a form is partly chance, and can make similar precursors' binding differ by over 2 eV. The precursor's carbon has no sink in the model's main runs, so any that stays shuts the face, and limits the growth by assumption. A lack of deposition by the precursor alone, or a window's upper end, is therefore no sign that it's stable. In the other limit, if its carbon can also become graphite with no barrier, which may be too easy, the precursor alone first goes on depositing at 75 °C in rev-vdW-DF2. Only bare C atoms and chains become graphite, so any other fragments can jam the face, and delay that by over 100 K.", "rev-vdW-DF2": 348.0, "r²SCAN+rVV10": 373.0, "optB88-vdW": 348.0, "RPBE": 498.0}]}, {"quantity": "the width of the film's window of self-limited growth up to 400 °C, in K (25 for each temperature in it)", "methods_and_checks": ["Our own mean-field simulations of thermal ALD on one face of the film, every 25 °C from 50 to 650 °C, with rate constants from plane-wave DFT: rev-vdW-DF2's structures and vibrations, and each functional's single points. Doses are 10 Pa of the precursor for 2 s and 100 Pa of each co-reactant for 10 s. optB88-vdW is close kin to rev-vdW-DF2, and RPBE has no dispersion, which can give a molecule a false barrier to landing. The model has only the film's own surface and buries free carbon only where a quantity says so, so it can miss the decomposition that ends a real window. It assumes that by-products never return, so that an uphill cycle can run, that a dose of Si or B limits itself, and that just one layer of a compound film can react in a cycle, and mixes freely. It also assumes that H and a co-reactant's own species don't crowd the precursor's, though in DFT's layers they do. Many windows rest on that, so a note gives rev-vdW-DF2's value with shared crowding where it differs. Each cycle has its own list of steps, whose choice can change a carbon-bearing precursor's growth hundreds of times, and decide whether there is any. A full layer can jam, since a step's products need their whole size in it, which can give a false lack of growth. Growth can be very sensitive to those sizes: making one residue 7% smaller cut one cycle's a hundredfold, and giving fragments that differ only in H their own sizes, in place of one, moved some onsets by over 200 K, in several functionals alike. Growth counts as the film's where it's near its composition, the precursor doesn't go on depositing with its residues, and no one foreign solid stays favoured, with over one atom a nm² of its foreign elements on the face, through all the doses (in unlimited growth, the precursor's) of the last cycle, or of most of the last ones where they swing. One usually is after some dose, so a real film may be impure. Growth doesn't count as self-limited where a longer dose of the precursor, or of a co-reactant with Al or Zn, was found to raise the deposit steeply, to several layers. All four functionals put every checked deposition from a halide, a carbonyl or RuO4 too far uphill, by about half of its enthalpy's mean size, so a lack of growth, or etching, may be false even where they agree. This model missed our pass mark against published processes (70% of each outcome right, and temperatures within 50 K, better than guessing their median and 75% in order). So did an earlier version, whose cases guided its changes. It ran at its own doses, on flat faces, and is fitted to no case, but wasn't built blind to any. Growth counted, self-limited or not, at any temperature that the paper tried, unless one foreign solid stayed favoured. The figures are rev-vdW-DF2's. Its new cases are too few for a pass. Of 6 processes that grew the metal, it grew it in 3, but all of those are just old cases with one more dose. In 6 that grew an oxide or a nitride, it grew no metal, but nothing else either. For 7 precursors, its temperatures of decomposition were a mean 219 K from the published ones (42% of the absolute temperature; +162 K with its sign), or 120 K (23%; +40 K) if their carbon can become graphite, against 85 K for guessing their median. Many of the published ones are only upper bounds, and one is disputed. On the old cases, which are no test of the changes, it grew the metal in 19 of the 24 that did (RPBE in 4, and rev-vdW-DF2 in 2 if every adsorbate crowds every other), and wrongly in 3 of the 11 that didn't. It was off by 78 K (16%; +58 K) in 18 lowest reported temperatures of growth, against 47 K for guessing, and by 267 K (50%; +255 K) in 8 of decomposition, or 126 K (24%; +37 K) with graphite, against 86 K. Temperatures outside 50 to 650 °C count as those ends, and without graphite 9 of the 15 precursors didn't decompose below 650 °C. Most of the processes that grew the metal burn the ligands of Ru, Rh or Ir, and none confirms the model's growth from a chloride, or of a silicide or an aluminide. The model also missed our pass mark on published processes for Co, Cu, Ni, Pt, W and four nitrides, with no silicide or aluminide among them. They were listed beforehand, but the model was then changed after runs on closely related cycles, and a few weren't calculated. In rev-vdW-DF2 it grew the metal in 13 of 15 that did (7 if every adsorbate crowds every other, and 4 in RPBE), though two of those were only a Cu precursor's own decomposition. The count stayed at 13 until more of nitrogen's steps were added, which made it 14, but that came after these results had been seen, so the gain is no test. It grew the metal in just 2 of 12 more that had been set aside as poorer tests. It grew a conducting nitride in 2 of 10 that did, and only from 450 °C. Of 28 that gave an oxide, another nitride or nothing, it wrongly grew the conductor in 11 (4 with that crowding), and nothing in 14. With O₂ or O₃ as the only co-reactant, all 12 processes of Co, Cu, Ni and W really gave oxides, but it gave the metal in 7. It was off by a mean 122 K (23% of the absolute temperature; +89 K with its sign) in 11 lowest reported temperatures of growth, most of all on the nitrides, against 79 K for guessing their median. In 11 temperatures of decomposition, many only bounds and none on Cu or Ni, it was off by 264 K (51%; +264 K), or 135 K (26%; +84 K) with graphite, against 66 K. Those figures count as 650 °C the 2 that didn't grow below that, and the 7 that didn't decompose (1 with graphite)."], "members": [{"member": "Ir(100)", "note": "With shared crowding, 25 K. The precursor's own deposition leaves 75 K of rev-vdW-DF2's window if its carbon can also become graphite with no barrier. At 325 °C rev-vdW-DF2 favours solid C after Ir(MeCp)(chd), by 0.74 eV an atom. The model keeps such atoms on top, for another dose to remove, so a real film may be less pure, or that solid. As the precursor lands, a ligand already lets go of much of its hold on the metal, so its binding includes that, and its first barriers aren't those of the whole molecule. Whether a search finds such a form is partly chance, and can make similar precursors' binding differ by over 2 eV. The precursor's carbon has no sink in the model's main runs, so any that stays shuts the face, and limits the growth by assumption. A lack of deposition by the precursor alone, or a window's upper end, is therefore no sign that it's stable. In the other limit, if its carbon can also become graphite with no barrier, which may be too easy, the precursor alone first goes on depositing at 325 °C in rev-vdW-DF2. Only bare C atoms and chains become graphite, so any other fragments can jam the face, and delay that by over 100 K.", "rev-vdW-DF2": 175.0, "r²SCAN+rVV10": 150.0, "optB88-vdW": 175.0, "RPBE": 200.0}, {"member": "Ir(111)", "note": "With shared crowding, 0 K. At 400 °C rev-vdW-DF2 favours solid C after Ir(MeCp)(chd), by 0.67 eV an atom. The model keeps such atoms on top, for another dose to remove, so a real film may be less pure, or that solid. The precursor's carbon has no sink in the model's main runs, so any that stays shuts the face, and limits the growth by assumption. A lack of deposition by the precursor alone, or a window's upper end, is therefore no sign that it's stable. In the other limit, if its carbon can also become graphite with no barrier, which may be too easy, the precursor alone first goes on depositing at 425 °C in rev-vdW-DF2. Only bare C atoms and chains become graphite, so any other fragments can jam the face, and delay that by over 100 K.", "r²SCAN+rVV10": 100.0, "RPBE": 0.0}, {"member": "Ir(211)", "note": "With shared crowding, 0 K. The precursor's own deposition leaves 0 K of rev-vdW-DF2's window if its carbon can also become graphite with no barrier. At 350 °C rev-vdW-DF2 favours solid C after Ir(MeCp)(chd), by 0.75 eV an atom. The model keeps such atoms on top, for another dose to remove, so a real film may be less pure, or that solid. In the model all sites are alike, and each fragment and top has the best place that was found, so on this face every site can act as the step's edge, and the terraces have no paths of their own. As the precursor lands, a ligand already lets go of much of its hold on the metal, so its binding includes that, and its first barriers aren't those of the whole molecule. Whether a search finds such a form is partly chance, and can make similar precursors' binding differ by over 2 eV. The precursor's carbon has no sink in the model's main runs, so any that stays shuts the face, and limits the growth by assumption. A lack of deposition by the precursor alone, or a window's upper end, is therefore no sign that it's stable. In the other limit, if its carbon can also become graphite with no barrier, which may be too easy, the precursor alone first goes on depositing at 75 °C in rev-vdW-DF2. Only bare C atoms and chains become graphite, so any other fragments can jam the face, and delay that by over 100 K. Growth counts as self-limited at 200 to 300 and 475 to 650 °C in rev-vdW-DF2; 500 to 650 °C in r²SCAN+rVV10; 575 to 650 °C in optB88-vdW, though it's unlimited at a lower temperature. Only thresholds tell the two apart, so it may still rise in step with the dose.", "optB88-vdW": 0.0, "RPBE": 125.0}]}]}